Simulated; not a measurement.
{"material": "amorphous Si₇₂Ta₂₈ oxynitride with 8% N", "family": "silicate, aluminate and oxynitride glasses", "design": {"Al": 0, "Mg": 0, "Sr": 0, "La": 0, "Y": 0, "Sc": 0, "Ta": 28, "Ti": 0, "nitrogen": 8}, "nominal_atomic_percent": {"Si": 23.55, "Ta": 9.16, "O": 61.91, "N": 5.38}, "method": "One small cell of this glass, which a learned potential quenched from the melt. r²SCAN in the DFT code relaxed the atoms without spin, in a cell whose volume the potential had set, and HSE06 was run on the result. A gap lies between a cell's highest filled and lowest empty levels at Γ, so tail and defect states count. The formation energy is from the elements' crystals and O₂ and N₂ molecules, with no correction. The quench is many orders of magnitude faster than any real melt's, and the glass has no hydrogen or pores, so a deposited film may be denser or lighter. This composition may crystallise, unmix or lose nitrogen when it is really melted.", "check_against_measurements": "None of these values has been checked against measurements.", "atoms_in_the_cell": {"N": 4, "O": 50, "Si": 18, "Ta": 8}, "shows_crystalline_order": false, "formation_energy_ev_per_atom": -2.773, "r2scan_gap_ev": 2.862, "hse06_gap_ev": 3.789, "relaxation": {"converged": true, "steps": 9, "energy_change_ev": -0.232, "largest_force_left_ev_per_angstrom": 0.046}, "structure_from_the_learned_potential": {"cubic_cell_side_angstrom": 10.727, "positions_angstrom": {"N": [[0.404, 6.941, 0.475], [8.283, 5.242, 9.811], [5.581, 5.087, 10.514], [0.311, 5.189, 8.385]], "O": [[10.055, 3.186, 2.269], [4.21, 9.245, 8.838], [4.542, 2.435, 9.737], [5.3, 6.402, 7.452], [5.96, 3.884, 8.173], [4.069, 4.5, 6.301], [4.616, 7.039, 1.387], [0.258, 4.01, 10.628], [9.375, 2.276, 9.13], [8.82, 4.017, 4.477], [8.075, 0.762, 1.061], [5.83, 7.989, 3.403], [9.101, 8.716, 0.265], [7.54, 0.494, 5.98], [4.795, 0.874, 7.421], [3.542, 2.032, 3.158], [1.865, 3.519, 1.852], [8.869, 8.964, 5.664], [9.215, 1.427, 4.045], [0.922, 9.579, 0.271], [2.943, 5.388, 0.159], [10.664, 7.538, 7.055], [6.633, 4.723, 5.815], [6.717, 7.505, 9.639], [4.31, 4.422, 2.152], [10.659, 7.433, 4.485], [7.509, 2.86, 2.541], [8.805, 4.056, 7.115], [2.149, 8.468, 3.55], [6.434, 9.119, 7.109], [4.108, 10.077, 2.828], [6.881, 2.764, 10.631], [8.718, 10.497, 9.074], [10.015, 0.832, 6.961], [4.383, 9.365, 5.526], [7.166, 6.595, 1.334], [2.887, 0.431, 10.335], [8.65, 6.331, 5.785], [0.61, 0.534, 9.07], [0.302, 10.095, 4.643], [3.82, 6.648, 4.664], [5.499, 0.856, 4.401], [1.814, 5.871, 6.179], [6.154, 0.011, 9.831], [2.616, 4.321, 4.181], [10.48, 8.884, 2.4], [5.575, 1.289, 1.727], [0.687, 1.467, 0.772], [6.479, 9.092, 1.106], [2.019, 6.93, 8.688]], "Si": [[4.659, 0.862, 3.004], [7.033, 6.063, 10.502], [6.079, 7.708, 1.831], [9.678, 7.556, 5.758], [3.08, 5.358, 5.324], [1.046, 6.42, 7.486], [4.362, 5.48, 0.907], [0.501, 3.022, 1.195], [8.255, 4.762, 5.787], [10.617, 8.472, 0.844], [6.983, 1.974, 1.31], [0.567, 8.743, 3.763], [1.283, 0.319, 10.515], [9.836, 0.839, 8.58], [5.739, 3.551, 9.759], [5.5, 4.838, 6.95], [3.106, 3.555, 2.853], [8.914, 2.872, 3.355]], "Ta": [[4.469, 0.55, 9.297], [9.367, 0.092, 5.398], [5.533, 8.061, 8.288], [4.018, 8.449, 3.966], [5.741, 10.711, 6.076], [7.765, 10.003, 10.713], [1.258, 5.783, 10.132], [9.47, 4.183, 8.913]]}}, "structure_relaxed_by_dft": {"cubic_cell_side_angstrom": 10.727, "positions_angstrom": {"N": [[0.431, 6.956, 0.509], [8.29, 5.275, 9.764], [5.598, 5.096, 10.518], [0.291, 5.218, 8.384]], "O": [[10.019, 3.153, 2.24], [4.19, 9.253, 8.78], [4.558, 2.425, 9.703], [5.262, 6.383, 7.499], [5.992, 3.874, 8.178], [4.08, 4.459, 6.331], [4.632, 7.018, 1.411], [0.229, 4.009, 10.61], [9.354, 2.272, 9.148], [8.802, 4.035, 4.45], [8.05, 0.724, 1.029], [5.875, 7.978, 3.387], [9.144, 8.809, 0.358], [7.517, 0.452, 5.907], [4.796, 0.887, 7.381], [3.479, 2.025, 3.098], [1.812, 3.579, 1.868], [8.886, 8.977, 5.684], [9.227, 1.433, 4.068], [0.976, 9.581, 0.247], [2.971, 5.371, 0.111], [10.697, 7.567, 7.04], [6.633, 4.762, 5.819], [6.702, 7.558, 9.663], [4.279, 4.416, 2.142], [10.644, 7.444, 4.466], [7.486, 2.795, 2.566], [8.825, 4.047, 7.092], [2.183, 8.437, 3.64], [6.433, 9.112, 7.123], [4.093, 10.067, 2.871], [6.858, 2.761, 10.663], [8.678, 10.488, 9.058], [9.987, 0.856, 6.964], [4.435, 9.309, 5.513], [7.205, 6.604, 1.315], [2.88, 0.449, 10.283], [8.672, 6.335, 5.786], [0.576, 0.512, 9.049], [0.306, 10.077, 4.674], [3.875, 6.615, 4.709], [5.369, 0.894, 4.45], [1.846, 5.891, 6.196], [6.096, 0.021, 9.843], [2.63, 4.306, 4.212], [10.574, 8.944, 2.407], [5.558, 1.261, 1.754], [0.71, 1.482, 0.751], [6.462, 9.087, 1.112], [2.015, 6.95, 8.706]], "Si": [[4.598, 0.861, 3.006], [7.058, 6.072, 10.49], [6.102, 7.685, 1.82], [9.697, 7.566, 5.763], [3.104, 5.341, 5.356], [1.051, 6.436, 7.498], [4.356, 5.473, 0.9], [0.482, 3.032, 1.17], [8.258, 4.777, 5.778], [10.675, 8.495, 0.862], [6.958, 1.935, 1.318], [0.614, 8.734, 3.787], [1.277, 0.333, 10.488], [9.791, 0.839, 8.595], [5.745, 3.557, 9.76], [5.508, 4.839, 6.967], [3.072, 3.57, 2.848], [8.902, 2.861, 3.354]], "Ta": [[4.45, 0.549, 9.252], [9.406, 0.086, 5.405], [5.514, 8.062, 8.282], [4.06, 8.4, 3.959], [5.746, 10.701, 6.052], [7.743, 9.961, 10.695], [1.263, 5.792, 10.141], [9.484, 4.187, 8.887]]}}, "run_times": ["a learned potential's quench at 7 K/ps in LAMMPS, 4 melts to a run, 4 runs (397 to 401 atoms): 2,988 to 3,151 s each on 4 vCPUs (Intel Xeon).", "a learned potential's quench of 6 small cells in LAMMPS (80 atoms): 145 s on 4 vCPUs (AMD EPYC).", "r²SCAN relaxation, 6 runs (80 to 83 atoms): 34 to 46 s each on 16 vCPUs (AMD EPYC).", "r²SCAN single point, 6 runs (80 to 83 atoms): 5 to 12 s each on 16 vCPUs (AMD EPYC, Intel Xeon).", "HSE06 single point, 6 runs (80 to 83 atoms): 14 to 42 s each on 16 vCPUs (AMD EPYC, Intel Xeon)."]}